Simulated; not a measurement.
{"formula": "Ag2P2O7", "space_group": "C2/m", "property": "orbital make-up of the electronic states", "method": {"name": "r²SCAN, with Löwdin's projections of the states", "program": "our DFT code", "known_error": "In our tests on 61 crystals, our DFT code and VASP agreed within 0.05 eV on a centre and 1 point on a share nine times in ten, but another choice of orbitals often changes a share by 10 to 60% of itself, and typically moves a centre by 0.1 eV, or by 0.3 for an early metal's d and 0.7 for a metal's p."}, "notes": ["Our DFT code projects the states on free atoms' orbitals, made orthogonal by Löwdin's method, and our own script averages over energy, so counts and shares are approximate.", "A shell's centre is the mean energy of the middle 80% of its filled states, over all its element's atoms, and its marks are the means around their 10% and 90% points. Its count includes its share of the bonds, so a formally empty shell has one too.", "Energies are from the valence-band top, and states are counted down to −12 eV. A shell may have gaps between its marks, so its centre is a mean and needn't be a level. Weight in a distant band can pull a mark far out, and the centre too.", "The shares of the highest filled and the lowest empty state are means over any states that are degenerate with them. Those within 0.3 eV can differ, since a flatter band nearby can outweigh that state.", "The rest of the states lies in shells that aren't named, such as most elements' outer s, or in no orbital, as between the atoms. Most metals' empty p shells aren't projected on, so their neighbours' counts and shares take in part of that weight.", "The remaining notes are on the crystal's structure and ground state.", "r²SCAN can choose the wrong magnetic order, or give one to a crystal that really has none."], "caution": "Some of these results are doubtful; see the notes after them.", "structure": {"cell": {"a": 7.205, "b": 8.866, "c": 4.581, "beta": 107.91}, "sites": [["Ag", "4g", 0, 0.3053, 0], ["P", "4i", 0.1974, 0, 0.4163], ["O", "2c", 0, 0, 0.5], ["O", "4i", 0.3638, 0, 0.7247], ["O", "8j", 0.207, 0.1434, 0.2423]], "relaxed_in": "r²SCAN", "starting_structure": "a guess, made by putting other elements into another crystal's structure, and relaxing or resizing it with learned potentials"}, "values": {"filled_shells": {"Ag 4d": {"electrons_per_atom": 9.4, "centre_eV": -2.63, "lower_mark_eV": -5.1, "upper_mark_eV": -1.0}, "P 3p": {"electrons_per_atom": 1.1, "centre_eV": -6.05, "lower_mark_eV": -10.4, "upper_mark_eV": -2.4}, "O 2p": {"electrons_per_atom": 5.0, "centre_eV": -3.69, "lower_mark_eV": -7.5, "upper_mark_eV": -0.9}}, "shares_within_0.3_eV_of_the_valence_band_top_percent": {"O 2p": 58, "Ag 4d": 37, "P 3p": 1, "the rest": 5}, "shares_within_0.3_eV_of_the_conduction_band_bottom_percent": {"Ag 4d": 50, "O 2p": 44, "P 3p": 1, "the rest": 5}, "shares_of_the_highest_filled_state_percent": {"O 2p": 62, "Ag 4d": 33, "the rest": 4}, "shares_of_the_lowest_empty_state_percent": {"Ag 4d": 52, "O 2p": 42, "P 3p": 1, "the rest": 5}}, "ground_state": {"method": "r²SCAN", "program": "our DFT code", "energy_above_hull_meV_per_atom": 9, "magnetic_order": "antiferromagnetic"}, "notes_on_the_results": {"notes": ["What a shell has below the lowest energy that is counted, as in the 2s bands of N, O and F, is left out, so its count can be short. That limit may run through a band here, so the marks and centres of P 3p may depend on it.", "The remaining notes are on the crystal's structure and ground state.", "The crystal's relaxation began in space group C2/c with 22 atoms in the primitive cell, and ended within 0.03 Å of the higher symmetry of space group C2/m.", "The crystal lies 9 meV per atom above another structure of this formula, one built by analogy with a form of Pd₂P₂O₇, in space group C2/c.", "Without a U, the gap in r²SCAN of a compound with moments on an open d shell can be several times too narrow."]}, "run_times": {"this_property": ["Our DFT code, r²SCAN single point with density of states (44 atoms, 80 k-points, 392-point k-mesh for the density of states, spin-polarised): 3.2 min on 16 vCPUs (AMD EPYC)."]}}